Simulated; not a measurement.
{"formula": "ScNi2Au", "space_group": "P4/mmm", "property": "plasma frequency and Fermi velocity", "method": {"name": "r²SCAN", "program": "The DFT code and BoltzTraP2 26.3.1", "known_error": "In our tests on 28 metals, its plasma frequencies missed the measured ones by 13% in the median and were mostly too high, most of all in the magnets Fe and FeSn, at 1.7 and 2.6 times the measured."}, "notes": ["BoltzTraP2 interpolated the bands from 320 irreducible k-points. The sums over the Fermi surface are at 300 K, without spin–orbit coupling. The plasma frequency is Drude's, unscreened. All electrons are taken to have one mean free path λ, which isn't calculated. Correlations that make electrons heavier are left out."], "structure": {"cell": {"a": 3.923, "c": 3.659}, "sites": [["Sc", "1a", 0, 0, 0], ["Ni", "2e", 0, 0.5, 0.5], ["Au", "1c", 0.5, 0.5, 0]], "relaxed_in": "r²SCAN", "starting_structure": "a guess, made by putting other elements into a known structure and scaling its cell"}, "values": {"plasma_frequency_eV": 2.77, "rms_fermi_velocity_1e5_m_per_s": 4.69, "resistivity_times_mean_free_path_1e-16_ohm_m2": 39.7, "lowest_plasma_frequency_eV": 2.49, "highest_plasma_frequency_eV": 2.89, "resistivity_times_mean_free_path_along_best_axis_1e-16_ohm_m2": 34.2, "resistivity_times_mean_free_path_along_worst_axis_1e-16_ohm_m2": 58.6}, "ground_state": {"method": "r²SCAN", "program": "dft", "energy_above_hull_meV_per_atom": 63, "magnetic_order": "none"}, "notes_on_the_results": {"notes": ["The plasma frequency is 2.89 eV in the ab plane and 2.49 along c, with a root mean square of 2.77. On their own k-mesh, these sums have 0.19 states per eV and atom at the Fermi level.", "The resistivity times λ is 34.2 × 10⁻¹⁶ Ω m² in the ab plane and 58.6 along c, with a harmonic mean of 39.7."]}, "run_times": {"this_property": ["r²SCAN single point with band energies, 3 runs (4 atoms, 768 k-points): from 9 s (bands at 135 k-points) to 12 s (bands at 320 k-points) on 4 vCPUs (AMD EPYC), summing to 30 s.", "BoltzTraP2, band interpolation and Boltzmann transport, 2 runs (4 atoms, 3 bands): 6 s (135 irreducible k-points) and 7 s (320 irreducible k-points) on 4 vCPUs (AMD EPYC).", "Together these used 2.9 vCPU-minutes."]}}